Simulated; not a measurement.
{"material": "P4/nmm Ba₂OTe(001) on Pnna GeAsSe(001)", "family": "junctions of semiconductors and insulators", "design": {"substrate": "GeAsSe", "film": "Ba2OTe", "fit": 1}, "method": "One abrupt interface between two stoichiometric slabs in vacuum, at 0 K, with the film strained to the substrate. Each crystal was relaxed beforehand in r²SCAN+rVV10 in VASP. The learned potential PET-MAD ranked its faces and endings, and with D3 chose the arrangement, and but for a ferromagnet set the film's thinning and inner displacements and each slab's far face, which DFT holds as they are. r²SCAN+rVV10 in our DFT code (PAW, 480 eV, dipole correction) relaxed up to 6 Å on each side of the interface, and the same atoms of each slab alone, for up to three pairs of endings. The values are those of the pair with the highest work of separation less what its two cuts cost in the potential. Band edges are those of the unstrained bulk crystals in HSE06, plus any spin–orbit shift from r²SCAN in VASP, lined up by the atoms' potentials in each slab's middle, and followed to the interface along any field there.", "check_against_measurements": {"summary": "The valence offsets were compared with published measurements on 103 pairs, whatever face was measured, and the conduction offsets on 40, many of them derived from measured gaps. They were 0.91 and 0.93 eV off (root mean square). Half of the valence offsets were within 0.38 eV, but 19 missed by over 1 eV, and the worst by 3.9 eV. Sorted afterwards, those with a face that is said to be made neutral by a partly filled plane, or with a warning of a field, did no better than predicting no change, and those with a gap of over 6 eV were about 1.2 eV off. The work and the dipole are unchecked. About a fifth of the library was added after this comparison: most of its magnets, ordered alloys and semimetals, every crystal of over 24 atoms, and those with Pr, Nd or a noble gas.", "properties": {"valence offset": {"bar": "missed, with a mean error in a change of 0.92 eV, against a bar of 0.35 and 1.76 for predicting no change", "least_change_taken_as_resolved": "0.95 eV"}, "conduction offset": {"bar": "missed, with a mean error in a change of 0.70 eV, against a bar of 0.35 and 1.42 for predicting no change", "least_change_taken_as_resolved": "0.95 eV"}}}, "warnings": ["Nothing tests whether the two crystals would react, or whether this interface could be grown. Other faces, endings or oxygen contents can give very different values."], "substrate": {"formula": "GeAsSe", "space_group": "Pnna", "lattice_lengths_A": [5.091, 10.189, 11.843], "face": "(001)", "cells_in_the_ending": 1, "outer_planes_before_relaxing": "As₂Se₂, Ge₃ at 1.6 Å, Ge at 1.8 Å", "hse06_gap_eV": 2.28, "spin_orbit_coupling_included": true, "bare_ionisation_energy_eV": 6.04, "bare_electron_affinity_eV": 3.76}, "film": {"formula": "Ba2OTe", "space_group": "P4/nmm", "lattice_lengths_A": [5.042, 5.042, 9.982], "face": "(001)", "cells_in_the_ending": 1, "outer_planes_before_relaxing": "Ba, Te at 0.4 Å, O at 2.4 Å", "hse06_gap_eV": 2.42, "spin_orbit_coupling_included": true, "bare_ionisation_energy_eV": 4.44, "bare_electron_affinity_eV": 2.03}, "fit": "2 cells of Ba₂OTe(001) on 1 of GeAsSe(001), with [100] along [100], in 51.9 Å² and 80 atoms; the film is strained by +1.0% and +1.0% in the plane and −0.2% along its normal", "values": {"valence_offset_eV": 1.09, "conduction_offset_eV": 1.23, "work_of_separation_J_per_m2": 0.37, "shortest_distance_across_A": 3.6, "interface_dipole_eV": -0.5, "alignment": "staggered (type II), with the lower conduction edge in GeAsSe and the higher valence edge in Ba₂OTe"}, "standard_errors": {}, "definitions": {"valence_offset_eV": "The film's valence edge less the substrate's.", "conduction_offset_eV": "The film's conduction edge less the substrate's.", "work_of_separation_J_per_m2": "The energy to part the interface into two relaxed slabs, with the film still strained.", "shortest_distance_across_A": "The shortest distance between an atom of the substrate and one of the film.", "interface_dipole_eV": "How far joining raises the film's levels against the substrate's, from where a common vacuum level puts them."}, "search": ["the learned potential PET-MAD, with D3's dispersion, relaxed 32 placings, and has a work of separation of 0.39 J/m² for this one", "GeAsSe ends, before relaxing and in one cell of its face, in As₂Se₂, Ge₃ at 1.6 Å, Ge at 1.8 Å", "Ba₂OTe ends, before relaxing and in one cell of its face, in Ba, Te at 0.4 Å, O at 2.4 Å"], "other_endings": [], "bonding": "shortest distance across 3.60 Å (Ba–Se, the film's atom first); contacts within 1.17 times their covalent radii and 0.7 Å of both atoms' shortest: Ba–Se 7.7 per nm² at 3.60–3.91 Å, Ba–As 3.9 per nm² at 3.71–3.75 Å", "structure": {"cell_A": [[5.091, 0.0, 0.0], [0.0, 10.189, 0.0], [0.0, 0.0, 53.76]], "symbols": "Se Se As As Ge Ge Ge Ge As As Se Se Se Se As As Ge Ge Ge Ge As As Se Se Se Se As As Ge Ge Ge Ge As As Se Se Se Se As As Ge Ge Ge Ge As As Se Se Ba Te O Ba Ba O Te Ba Ba Te O Ba Ba O Te Ba Ba Te O Ba Ba O Te Ba Ba Te O Ba Ba O Te Ba", "substrate_atoms": 48, "positions_from_the_learned_potential_A": [[4.74, 1.58, 6.61], [2.9, 8.61, 6.61], [0.4, 5.96, 6.89], [2.15, 4.23, 6.89], [3.82, 10.19, 8.09], [1.52, 7.64, 8.29], [1.03, 2.56, 8.28], [3.82, 5.1, 8.49], [0.41, 9.31, 9.69], [2.15, 0.88, 9.69], [4.72, 3.49, 9.96], [2.92, 6.7, 9.96], [0.36, 6.69, 12.59], [2.18, 3.5, 12.59], [4.69, 0.87, 12.82], [2.95, 9.32, 12.82], [1.27, 5.09, 14.07], [3.6, 2.55, 14.25], [4.04, 7.64, 14.25], [1.27, 0.0, 14.42], [4.69, 4.22, 15.68], [2.95, 5.97, 15.68], [0.36, 8.6, 15.91], [2.18, 1.59, 15.91], [4.73, 1.59, 18.51], [2.91, 8.6, 18.51], [0.4, 5.97, 18.74], [2.15, 4.22, 18.74], [3.82, 0.0, 20.0], [1.5, 7.64, 20.17], [1.05, 2.55, 20.17], [3.82, 5.09, 20.35], [0.4, 9.32, 21.6], [2.15, 0.87, 21.6], [4.73, 3.5, 21.83], [2.91, 6.69, 21.83], [0.37, 6.67, 24.47], [2.2, 3.52, 24.48], [4.71, 0.88, 24.71], [2.96, 9.31, 24.66], [1.25, 5.08, 25.96], [3.59, 2.55, 26.13], [4.02, 7.64, 26.11], [1.31, 10.16, 26.27], [4.68, 4.21, 27.55], [2.92, 5.97, 27.54], [0.34, 8.6, 27.79], [2.22, 1.52, 27.82], [2.51, 3.74, 47.15], [5.05, 6.28, 46.83], [2.51, 3.74, 44.78], [2.5, 6.28, 43.89], [5.05, 3.73, 43.89], [5.05, 6.28, 43.02], [2.5, 3.73, 40.93], [5.05, 6.28, 40.58], [2.5, 3.73, 37.26], [5.05, 6.28, 36.91], [2.5, 3.73, 34.82], [2.5, 6.29, 33.93], [5.04, 3.73, 33.9], [5.05, 6.28, 33.06], [2.5, 3.75, 31.07], [5.08, 6.3, 30.65], [2.51, 8.83, 47.15], [5.05, 1.19, 46.83], [2.51, 8.83, 44.78], [2.5, 1.19, 43.89], [5.05, 8.83, 43.89], [5.05, 1.18, 43.02], [2.5, 8.83, 40.93], [5.05, 1.18, 40.58], [2.5, 8.83, 37.26], [5.05, 1.18, 36.91], [2.5, 8.83, 34.82], [2.48, 1.18, 33.89], [5.03, 8.84, 33.91], [5.03, 1.19, 33.01], [2.5, 8.82, 31.13], [4.98, 1.17, 30.57]], "relaxed_positions_A": [[4.74, 1.58, 6.61], [2.9, 8.61, 6.61], [0.4, 5.96, 6.89], [2.15, 4.23, 6.89], [3.82, 10.19, 8.09], [1.52, 7.64, 8.29], [1.03, 2.56, 8.28], [3.82, 5.1, 8.49], [0.41, 9.31, 9.69], [2.15, 0.88, 9.69], [4.72, 3.49, 9.96], [2.92, 6.7, 9.96], [0.36, 6.69, 12.59], [2.18, 3.5, 12.59], [4.69, 0.87, 12.82], [2.95, 9.32, 12.82], [1.27, 5.09, 14.07], [3.6, 2.55, 14.25], [4.04, 7.64, 14.25], [1.27, 0.0, 14.42], [4.69, 4.22, 15.68], [2.95, 5.97, 15.68], [0.36, 8.6, 15.91], [2.18, 1.59, 15.91], [4.73, 1.59, 18.51], [2.91, 8.6, 18.51], [0.4, 5.97, 18.74], [2.15, 4.22, 18.74], [3.82, 0.0, 20.0], [1.5, 7.64, 20.17], [1.05, 2.55, 20.17], [3.82, 5.09, 20.35], [0.4, 9.32, 21.6], [2.15, 0.87, 21.6], [4.73, 3.5, 21.83], [2.91, 6.69, 21.83], [0.39, 6.71, 24.48], [2.19, 3.49, 24.49], [4.71, 0.87, 24.75], [2.96, 9.31, 24.69], [1.25, 5.09, 25.96], [3.59, 2.55, 26.15], [4.03, 7.64, 26.13], [1.32, 10.16, 26.32], [4.68, 4.22, 27.58], [2.92, 5.96, 27.57], [0.35, 8.6, 27.82], [2.22, 1.57, 27.84], [2.49, 3.74, 47.1], [5.03, 6.28, 46.78], [2.49, 3.74, 44.73], [2.48, 6.28, 43.84], [5.03, 3.73, 43.84], [5.03, 6.28, 42.97], [2.49, 3.73, 40.88], [5.03, 6.28, 40.53], [2.49, 3.73, 37.21], [5.03, 6.28, 36.86], [2.49, 3.73, 34.77], [2.49, 6.28, 33.9], [5.03, 3.72, 33.88], [5.04, 6.27, 33.01], [2.49, 3.74, 30.95], [5.06, 6.3, 30.63], [2.49, 8.83, 47.1], [5.03, 1.19, 46.78], [2.49, 8.83, 44.73], [2.48, 1.19, 43.84], [5.03, 8.83, 43.84], [5.03, 1.18, 42.97], [2.49, 8.83, 40.88], [5.03, 1.19, 40.53], [2.49, 8.83, 37.21], [5.03, 1.19, 36.86], [2.49, 8.83, 34.77], [2.48, 1.18, 33.87], [5.03, 8.84, 33.89], [5.02, 1.19, 32.97], [2.48, 8.82, 31.02], [4.98, 1.16, 30.56]], "largest_force_eV_per_A": 0.022}, "run_times": ["structure search with the learned potential PET-MAD and D3 (80 atoms): 124 s on 16 vCPUs (AMD EPYC).", "r²SCAN+rVV10 potentials and edges of a bulk crystal in our DFT code, 2 runs (8 to 24 atoms): 6 to 32 s each on 16 vCPUs (AMD EPYC, Intel Xeon).", "HSE06 band edges of a bulk crystal in our DFT code (24 atoms): 33 s on 60 vCPUs (Intel Xeon).", "HSE06 band edges of a bulk crystal in our DFT code (8 atoms): 8 s on 16 vCPUs (AMD EPYC).", "r²SCAN+rVV10 relaxation of a slab in our DFT code, 3 runs (32 to 80 atoms): 34 to 269 s each on 16 vCPUs (AMD EPYC, Intel Xeon).", "r²SCAN+rVV10 single point of a slab in our DFT code, 3 runs (32 to 80 atoms): 28 to 81 s each on 16 vCPUs (AMD EPYC, Intel Xeon)."]}